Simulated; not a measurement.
{"material": "Pm-3m SrTiO₃(110) on P4₂/mnm SnO₂(110)", "family": "junctions of semiconductors and insulators", "design": {"substrate": "SnO2", "film": "SrTiO3", "fit": 1}, "method": "One abrupt interface between two stoichiometric slabs in vacuum, at 0 K, with the film strained to the substrate. Indices are on the axes of each space group's standard setting. Each crystal was relaxed beforehand in r²SCAN+rVV10 in VASP. The learned potential PET-MAD ranked its faces and endings, and with D3 chose the arrangement, and but for magnetic metals and some other magnets set the film's thinning and inner displacements and each slab's far face, which DFT holds as they are. r²SCAN+rVV10 in our DFT code (PAW, 480 eV, dipole correction) relaxed up to 6 Å on each side of the interface, and the same atoms of each slab alone, for up to three pairs of endings. The values are those of the pair with the highest work of separation less the cost of its two cuts, which is the potential's less what the bare slabs gain in DFT. Band edges are those of the unstrained bulk crystals in HSE06, plus any spin–orbit shift from r²SCAN in VASP, lined up by the atoms' potentials in each slab's middle, and followed to the interface along any field there.", "check_against_measurements": {"summary": "The valence offsets were compared with published measurements on 103 pairs, whatever face was measured, and the conduction offsets on 40, many of them derived from measured gaps. They were 0.91 and 0.93 eV off (root mean square). Half of the valence offsets were within 0.38 eV, but 19 missed by over 1 eV, and the worst by 3.9 eV. Sorted afterwards, those with a face that is said to be made neutral by a partly filled plane, or with a warning of a field, did no better than predicting no change, and those with a gap of over 6 eV were about 1.2 eV off. The work and the dipole are unchecked. About a fifth of the library was added after this comparison: most of its magnets, ordered alloys and semimetals, every crystal of over 24 atoms, and those with Pr, Nd or a noble gas.", "properties": {"valence offset": {"bar": "missed, with a mean error in a change of 0.92 eV, against a bar of 0.35 and 1.76 for predicting no change", "least_change_taken_as_resolved": "0.95 eV"}, "conduction offset": {"bar": "missed, with a mean error in a change of 0.70 eV, against a bar of 0.35 and 1.42 for predicting no change", "least_change_taken_as_resolved": "0.95 eV"}}}, "warnings": ["Nothing tests how far the two crystals would react in time, or whether this interface could be grown. Other faces, endings or oxygen contents can give very different values."], "caution": "Some of these results are doubtful; see the notes after them.", "substrate": {"formula": "SnO2", "space_group": "P4_2/mnm", "lattice_lengths_A": [4.752, 4.752, 3.205], "face": "(110)", "cells_in_the_ending": 1, "outer_planes_before_relaxing": "O, Sn₂O₂ at 1.3 Å, O at 2.6 Å", "on_the_relaxed_bare_face": "each element's outermost atom lies at a depth of 0.0 Å for O and 1.2 Å for Sn", "hse06_gap_eV": 2.85, "r2scan_rvv10_gap_without_spin_orbit_coupling_eV": 1.75, "spin_orbit_coupling_included": true, "bare_ionisation_energy_eV": 9.12, "bare_electron_affinity_eV": 6.27}, "film": {"formula": "SrTiO3", "space_group": "Pm-3m", "lattice_lengths_A": [3.902, 3.902, 3.902], "face": "(110)", "cells_in_the_ending": 1, "outer_planes_before_relaxing": "O, SrTiO at 1.4 Å, O₂ at 2.8 Å (the cut goes through a plane of O₂, and leaves it partly filled, with O)", "on_the_relaxed_bare_face": "each element's outermost atom lies at a depth of 0.0 Å for O, 1.0 Å for Ti and 1.0 Å for Sr", "note": "The lattice lengths are the unstrained crystal's, and the bare levels the strained film's.", "hse06_gap_eV": 3.34, "r2scan_rvv10_gap_without_spin_orbit_coupling_eV": 2.27, "spin_orbit_coupling_included": true, "bare_ionisation_energy_eV": 7.15, "bare_electron_affinity_eV": 3.82}, "fit": "3 cells of SrTiO₃(110) on 3 of SnO₂(110), with [1-11] along [1-10], in 64.6 Å² and 213 atoms; the film is strained by +0.6% and −0.6% in the plane and +0.1% along its normal", "values": {"valence_offset_eV": 0.93, "conduction_offset_eV": 1.41, "work_of_separation_J_per_m2": 1.07, "shortest_distance_across_A": 2.03, "interface_dipole_eV": -1.05, "alignment": "staggered (type II), with the lower conduction edge in SnO₂ and the higher valence edge in SrTiO₃"}, "standard_errors": {}, "definitions": {"valence_offset_eV": "The film's valence edge less the substrate's.", "conduction_offset_eV": "The film's conduction edge less the substrate's.", "work_of_separation_J_per_m2": "The energy to part the interface into two relaxed slabs, with the film still strained.", "shortest_distance_across_A": "The shortest distance between an atom of the substrate and one of the film.", "interface_dipole_eV": "How far joining raises the film's levels against the substrate's, from where a common vacuum level puts them."}, "search": ["the learned potential PET-MAD, with D3's dispersion, relaxed 32 placings, and has a work of separation of 1.09 J/m² for this one", "SnO₂ ends, before relaxing and in one cell of its face, in O, Sn₂O₂ at 1.3 Å, O at 2.6 Å", "SrTiO₃ ends, before relaxing and in one cell of its face, in O, SrTiO at 1.4 Å, O₂ at 2.8 Å (the cut goes through a plane of O₂, and leaves it partly filled, with O)"], "other_endings": [], "bonding": "shortest distance across 2.03 Å (O–Sn, the film's atom first); contacts within 1.17 times their covalent radii and 0.7 Å of both atoms' shortest: O–Sn 1.5 per nm² at 2.03 Å, Ti–O 1.5 per nm² at 2.08 Å, Sr–O 3.1 per nm² at 2.46–2.48 Å, Sr–Sn 1.5 per nm² at 3.89 Å", "structure": {"cell_A": [[0.0, 6.72, 0.0], [-9.614, 0.0, 0.0], [0.0, 0.0, 53.76]], "symbols": "O Sn Sn O O O O Sn Sn O O O O Sn Sn O O O O Sn Sn O O O O Sn Sn O O O O Sn Sn O O O O Sn Sn O O O O Sn Sn O O O O Sn Sn O O O O Sn Sn O O O O Sn Sn O O O O Sn Sn O O O O Sn Sn O O O O Sn Sn O O O O Sn Sn O O O O Sn Sn O O O O Sn Sn O O O O Sn Sn O O O O Sr Ti O O O Sr Ti O O O Sr Ti O O O Sr Ti O O O Sr Ti O O O Sr Ti O O O Sr Ti O O O Sr Ti O O O Sr Ti O O O Sr Ti O O O Sr Ti O O O Sr Ti O O O Sr Ti O O O Sr Ti O O O Sr Ti O O O Sr Ti O O O Sr Ti O O O Sr Ti O O O Sr Ti O O O Sr Ti O O O Sr Ti O O", "substrate_atoms": 108, "positions_from_the_learned_potential_A": [[-6.41, 0.0, 7.21], [-6.41, 3.36, 8.64], [-4.81, 6.72, 8.37], [-4.81, 2.11, 8.38], [-4.81, 4.6, 8.38], [-6.41, 6.72, 9.82], [-6.41, 3.36, 10.64], [-6.41, 6.72, 11.87], [-4.81, 3.36, 11.96], [-4.81, 5.4, 11.92], [-4.81, 1.31, 11.91], [-6.41, 3.36, 13.21], [-6.41, 0.0, 13.96], [-6.41, 3.36, 15.27], [-4.81, 0.0, 15.27], [-4.81, 2.05, 15.27], [-4.81, 4.67, 15.27], [-6.41, 0.0, 16.57], [-6.41, 3.36, 17.32], [-6.41, 0.0, 18.63], [-4.81, 3.36, 18.63], [-4.81, 5.41, 18.63], [-4.81, 1.31, 18.63], [-6.41, 3.36, 19.93], [-6.41, 0.0, 20.68], [-6.42, 3.37, 22.0], [-4.83, 0.01, 21.97], [-4.81, 2.07, 22.0], [-4.8, 4.67, 22.04], [-6.4, 0.01, 23.35], [-6.45, 3.35, 24.07], [-6.38, 0.01, 25.47], [-4.84, 3.38, 25.39], [-4.71, 5.44, 25.41], [-4.76, 1.29, 25.39], [-6.41, 3.43, 26.67], [-3.21, 0.0, 7.21], [-3.21, 3.36, 8.64], [-1.6, 6.72, 8.37], [-1.6, 2.11, 8.38], [-1.6, 4.6, 8.38], [-3.2, 6.72, 9.82], [-3.21, 3.36, 10.64], [-3.2, 6.72, 11.87], [-1.6, 3.36, 11.96], [-1.6, 5.4, 11.92], [-1.6, 1.31, 11.91], [-3.2, 3.36, 13.21], [-3.2, 0.0, 13.96], [-3.2, 3.36, 15.27], [-1.6, 0.0, 15.27], [-1.6, 2.05, 15.27], [-1.6, 4.67, 15.27], [-3.2, 0.0, 16.57], [-3.2, 3.36, 17.32], [-3.2, 0.0, 18.63], [-1.6, 3.36, 18.63], [-1.6, 5.41, 18.63], [-1.6, 1.31, 18.63], [-3.2, 3.36, 19.93], [-3.2, 0.0, 20.68], [-3.2, 3.36, 21.99], [-1.6, 6.72, 21.9], [-1.61, 2.05, 21.98], [-1.61, 4.67, 22.02], [-3.19, 0.08, 23.2], [-3.2, 3.3, 24.1], [-3.18, 0.04, 25.16], [-1.64, 3.37, 25.44], [-1.65, 5.46, 25.22], [-1.56, 1.23, 25.67], [-3.3, 3.15, 26.76], [-0.0, 0.0, 7.21], [-0.0, 3.36, 8.64], [-8.01, 6.72, 8.37], [-8.01, 2.11, 8.38], [-8.01, 4.6, 8.38], [-9.61, 6.72, 9.82], [-0.0, 3.36, 10.64], [-0.0, 6.72, 11.87], [-8.01, 3.36, 11.96], [-8.01, 5.4, 11.92], [-8.01, 1.31, 11.91], [0.0, 3.36, 13.21], [0.0, 0.0, 13.96], [0.0, 3.36, 15.27], [-8.01, 0.0, 15.27], [-8.01, 2.05, 15.27], [-8.01, 4.67, 15.27], [0.0, 0.0, 16.57], [0.0, 3.36, 17.32], [0.0, 0.0, 18.63], [-8.01, 3.36, 18.63], [-8.01, 5.41, 18.63], [-8.01, 1.31, 18.63], [0.0, 3.36, 19.93], [0.0, 0.0, 20.68], [-0.0, 3.35, 22.0], [-7.99, 0.01, 21.98], [-8.01, 2.05, 21.98], [-8.02, 4.67, 22.02], [-0.01, 0.03, 23.23], [-0.03, 3.27, 24.06], [-9.6, 6.67, 25.2], [-8.06, 3.35, 25.46], [-7.99, 5.46, 25.45], [-8.06, 1.27, 25.45], [-0.08, 3.8, 26.57], [-8.69, 2.58, 46.55], [-0.0, 4.63, 45.47], [-9.49, 1.42, 45.52], [-8.15, 6.68, 45.64], [-0.96, 6.67, 44.24], [-8.95, 2.19, 43.97], [-8.03, 0.11, 42.7], [-1.6, 5.74, 42.75], [-0.05, 4.56, 42.74], [-8.85, 2.33, 41.36], [-0.84, 0.09, 41.36], [-0.04, 4.57, 39.98], [-0.04, 1.21, 39.98], [-8.05, 0.09, 39.98], [-0.84, 0.09, 38.6], [-8.85, 2.33, 38.6], [-8.05, 0.09, 37.21], [-1.64, 5.69, 37.21], [-0.04, 4.57, 37.21], [-8.85, 2.33, 35.83], [-0.84, 0.09, 35.83], [-0.04, 4.57, 34.45], [-0.04, 1.21, 34.45], [-8.05, 0.09, 34.45], [-0.83, 0.13, 33.04], [-8.82, 2.4, 33.19], [-8.06, 0.07, 31.78], [-1.64, 5.66, 31.63], [-9.61, 4.59, 31.69], [-9.0, 2.14, 30.62], [-1.06, 6.69, 30.22], [-0.01, 4.45, 28.94], [-9.56, 1.32, 29.1], [-8.25, 6.5, 29.06], [-8.56, 2.23, 28.05], [-2.28, 4.82, 46.55], [-3.21, 0.15, 45.47], [-3.08, 3.66, 45.52], [-1.74, 2.2, 45.64], [-4.16, 2.19, 44.24], [-2.55, 4.43, 43.97], [-1.62, 2.35, 42.7], [-4.81, 1.26, 42.75], [-3.25, 0.08, 42.74], [-2.44, 4.57, 41.36], [-4.05, 2.33, 41.36], [-3.24, 0.09, 39.98], [-3.24, 3.45, 39.98], [-1.64, 2.33, 39.98], [-4.05, 2.33, 38.6], [-2.44, 4.57, 38.6], [-1.64, 2.33, 37.21], [-4.85, 1.21, 37.21], [-3.24, 0.09, 37.21], [-2.44, 4.57, 35.83], [-4.05, 2.33, 35.83], [-3.24, 0.09, 34.45], [-3.24, 3.45, 34.45], [-1.64, 2.33, 34.45], [-4.04, 2.33, 33.06], [-2.43, 4.57, 33.15], [-1.68, 2.34, 31.7], [-4.83, 1.27, 31.7], [-3.32, 0.04, 31.69], [-2.49, 4.41, 30.48], [-4.19, 2.24, 30.25], [-3.26, 0.3, 29.06], [-3.07, 3.82, 28.67], [-1.66, 2.31, 28.91], [-2.2, 5.17, 28.0], [-5.49, 0.34, 46.55], [-6.41, 2.39, 45.47], [-6.29, 5.9, 45.52], [-4.94, 4.44, 45.64], [-7.36, 4.43, 44.24], [-5.75, 6.67, 43.97], [-4.82, 4.59, 42.7], [-8.01, 3.5, 42.75], [-6.46, 2.32, 42.74], [-5.65, 0.09, 41.36], [-7.25, 4.57, 41.36], [-6.45, 2.33, 39.98], [-6.45, 5.69, 39.98], [-4.85, 4.57, 39.98], [-7.25, 4.57, 38.6], [-5.65, 0.09, 38.6], [-4.85, 4.57, 37.21], [-8.05, 3.45, 37.21], [-6.45, 2.33, 37.21], [-5.65, 0.09, 35.83], [-7.25, 4.57, 35.83], [-6.45, 2.33, 34.45], [-6.45, 5.69, 34.45], [-4.85, 4.57, 34.45], [-7.22, 4.59, 33.02], [-5.67, 0.08, 33.1], [-4.8, 4.56, 31.64], [-8.02, 3.44, 31.72], [-6.49, 2.27, 31.77], [-5.77, 0.03, 30.3], [-7.25, 4.31, 30.13], [-6.33, 2.34, 28.85], [-6.47, 5.76, 28.99], [-4.8, 4.59, 28.9], [-6.04, 0.04, 27.5]], "relaxed_positions_A": [[-6.41, 0.0, 7.21], [-6.41, 3.36, 8.64], [-4.81, 6.72, 8.37], [-4.81, 2.11, 8.38], [-4.81, 4.6, 8.38], [-6.41, 6.72, 9.82], [-6.41, 3.36, 10.64], [-6.41, 6.72, 11.87], [-4.81, 3.36, 11.96], [-4.81, 5.4, 11.92], [-4.81, 1.31, 11.91], [-6.41, 3.36, 13.21], [-6.41, 0.0, 13.96], [-6.41, 3.36, 15.27], [-4.81, 0.0, 15.27], [-4.81, 2.05, 15.27], [-4.81, 4.67, 15.27], [-6.41, 0.0, 16.57], [-6.41, 3.36, 17.32], [-6.41, 0.0, 18.63], [-4.81, 3.36, 18.63], [-4.81, 5.41, 18.63], [-4.81, 1.31, 18.63], [-6.41, 3.36, 19.93], [-6.41, 0.0, 20.68], [-6.42, 3.37, 22.02], [-4.83, 0.01, 21.98], [-4.81, 2.06, 21.98], [-4.8, 4.67, 22.03], [-6.4, 0.01, 23.34], [-6.45, 3.34, 24.07], [-6.37, 0.0, 25.47], [-4.85, 3.37, 25.38], [-4.71, 5.43, 25.35], [-4.76, 1.29, 25.34], [-6.41, 3.43, 26.66], [-3.21, 0.0, 7.21], [-3.21, 3.36, 8.64], [-1.6, 6.72, 8.37], [-1.6, 2.11, 8.38], [-1.6, 4.6, 8.38], [-3.2, 6.72, 9.82], [-3.21, 3.36, 10.64], [-3.2, 6.72, 11.87], [-1.6, 3.36, 11.96], [-1.6, 5.4, 11.92], [-1.6, 1.31, 11.91], [-3.2, 3.36, 13.21], [-3.2, 0.0, 13.96], [-3.2, 3.36, 15.27], [-1.6, 0.0, 15.27], [-1.6, 2.05, 15.27], [-1.6, 4.67, 15.27], [-3.2, 0.0, 16.57], [-3.2, 3.36, 17.32], [-3.2, 0.0, 18.63], [-1.6, 3.36, 18.63], [-1.6, 5.41, 18.63], [-1.6, 1.31, 18.63], [-3.2, 3.36, 19.93], [-3.2, 0.0, 20.68], [-3.2, 3.35, 22.0], [-1.6, 6.71, 21.91], [-1.61, 2.05, 21.96], [-1.61, 4.66, 22.0], [-3.18, 0.09, 23.21], [-3.2, 3.29, 24.08], [-3.19, 0.03, 25.18], [-1.65, 3.36, 25.46], [-1.66, 5.45, 25.14], [-1.55, 1.22, 25.66], [-3.31, 3.14, 26.73], [-0.0, 0.0, 7.21], [-0.0, 3.36, 8.64], [-8.01, 6.72, 8.37], [-8.01, 2.11, 8.38], [-8.01, 4.6, 8.38], [-9.61, 6.72, 9.82], [-0.0, 3.36, 10.64], [-0.0, 6.72, 11.87], [-8.01, 3.36, 11.96], [-8.01, 5.4, 11.92], [-8.01, 1.31, 11.91], [0.0, 3.36, 13.21], [0.0, 0.0, 13.96], [0.0, 3.36, 15.27], [-8.01, 0.0, 15.27], [-8.01, 2.05, 15.27], [-8.01, 4.67, 15.27], [0.0, 0.0, 16.57], [0.0, 3.36, 17.32], [0.0, 0.0, 18.63], [-8.01, 3.36, 18.63], [-8.01, 5.41, 18.63], [-8.01, 1.31, 18.63], [0.0, 3.36, 19.93], [0.0, 0.0, 20.68], [-0.0, 3.34, 22.02], [-7.99, 0.0, 21.99], [-8.01, 2.05, 21.96], [-8.02, 4.67, 22.0], [-0.01, 0.03, 23.23], [-0.03, 3.24, 24.06], [-9.59, 6.63, 25.21], [-8.07, 3.32, 25.51], [-7.97, 5.44, 25.39], [-8.06, 1.25, 25.41], [-0.1, 3.89, 26.55], [-8.69, 2.6, 46.53], [0.0, 4.65, 45.45], [-9.49, 1.44, 45.5], [-8.14, 6.71, 45.62], [-0.95, 6.69, 44.22], [-8.95, 2.21, 43.95], [-8.03, 0.13, 42.68], [-1.6, 5.76, 42.73], [-0.05, 4.58, 42.72], [-8.85, 2.35, 41.34], [-0.84, 0.11, 41.34], [-0.04, 4.59, 39.96], [-0.04, 1.23, 39.96], [-8.05, 0.11, 39.96], [-0.84, 0.11, 38.58], [-8.85, 2.35, 38.58], [-8.05, 0.11, 37.19], [-1.64, 5.71, 37.19], [-0.04, 4.59, 37.19], [-8.85, 2.35, 35.81], [-0.84, 0.11, 35.81], [-0.04, 4.59, 34.43], [-0.04, 1.23, 34.43], [-8.05, 0.11, 34.43], [-0.83, 0.14, 33.01], [-8.82, 2.41, 33.14], [-8.06, 0.1, 31.75], [-1.63, 5.7, 31.63], [-9.61, 4.61, 31.66], [-8.98, 2.18, 30.54], [-1.04, 6.72, 30.19], [-0.02, 4.48, 28.96], [-9.57, 1.33, 29.04], [-8.25, 6.52, 28.99], [-8.59, 2.24, 27.95], [-2.28, 4.84, 46.53], [-3.2, 0.17, 45.45], [-3.08, 3.68, 45.5], [-1.73, 2.23, 45.62], [-4.16, 2.21, 44.22], [-2.54, 4.45, 43.95], [-1.62, 2.37, 42.68], [-4.81, 1.28, 42.73], [-3.25, 0.1, 42.72], [-2.44, 4.59, 41.34], [-4.04, 2.35, 41.34], [-3.24, 0.11, 39.96], [-3.24, 3.47, 39.96], [-1.64, 2.35, 39.96], [-4.04, 2.35, 38.58], [-2.44, 4.59, 38.58], [-1.64, 2.35, 37.19], [-4.84, 1.23, 37.19], [-3.24, 0.11, 37.19], [-2.44, 4.59, 35.81], [-4.04, 2.35, 35.81], [-3.24, 0.11, 34.43], [-3.24, 3.47, 34.43], [-1.64, 2.35, 34.43], [-4.04, 2.35, 33.02], [-2.43, 4.59, 33.1], [-1.68, 2.36, 31.68], [-4.83, 1.29, 31.69], [-3.32, 0.06, 31.66], [-2.49, 4.43, 30.43], [-4.19, 2.25, 30.22], [-3.26, 0.3, 29.06], [-3.07, 3.84, 28.67], [-1.66, 2.32, 28.85], [-2.22, 5.19, 27.94], [-5.48, 0.36, 46.53], [-6.41, 2.41, 45.45], [-6.28, 5.93, 45.5], [-4.94, 4.47, 45.62], [-7.36, 4.45, 44.22], [-5.75, 6.69, 43.95], [-4.82, 4.61, 42.68], [-8.01, 3.52, 42.73], [-6.46, 2.34, 42.72], [-5.64, 0.11, 41.34], [-7.25, 4.59, 41.34], [-6.45, 2.35, 39.96], [-6.45, 5.71, 39.96], [-4.84, 4.59, 39.96], [-7.25, 4.59, 38.58], [-5.64, 0.11, 38.58], [-4.84, 4.59, 37.19], [-8.05, 3.47, 37.19], [-6.45, 2.35, 37.19], [-5.64, 0.11, 35.81], [-7.25, 4.59, 35.81], [-6.45, 2.35, 34.43], [-6.45, 5.71, 34.43], [-4.84, 4.59, 34.43], [-7.22, 4.61, 32.99], [-5.67, 0.1, 33.06], [-4.79, 4.57, 31.63], [-8.02, 3.46, 31.71], [-6.49, 2.3, 31.73], [-5.77, 0.04, 30.27], [-7.26, 4.34, 30.09], [-6.36, 2.33, 28.86], [-6.47, 5.75, 28.97], [-4.81, 4.6, 28.86], [-6.02, 0.07, 27.47]], "largest_force_eV_per_A": 0.072}, "notes_on_the_results": {"warnings": ["SrTiO₃'s bare levels, and so the dipole, are those of its partly filled plane, and may be far from a real surface's. So may the line-up, where the crystals hardly bond."]}, "run_times": ["structure search with the learned potential PET-MAD and D3 (213 atoms): 416 s on 16 vCPUs (Intel Xeon).", "r²SCAN+rVV10 potentials and edges of a bulk crystal in our DFT code, 2 runs (5 to 6 atoms): 4 to 6 s each on 16 vCPUs (AMD EPYC, Intel Xeon).", "HSE06 band edges of a bulk crystal in our DFT code, 2 runs (5 to 6 atoms): 5 s each on 16 vCPUs (AMD EPYC, Intel Xeon).", "r²SCAN+rVV10 relaxation of a slab in our DFT code, 3 runs (105 to 213 atoms): 108 to 1,352 s each on 16 vCPUs (AMD EPYC, Intel Xeon).", "r²SCAN+rVV10 single point of a slab in our DFT code, 3 runs (105 to 213 atoms): 46 to 250 s each on 16 vCPUs (AMD EPYC, Intel Xeon)."]}